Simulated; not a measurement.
{"formula": "InGeF5", "space_group": "Immm", "property": "orbital make-up of the electronic states", "method": {"name": "r²SCAN, with Löwdin's projections of the states", "program": "our DFT code", "known_error": "In our tests on 61 crystals, our DFT code and VASP agreed within 0.05 eV on a centre and 1 point on a share nine times in ten, but another choice of orbitals often changes a share by 10 to 60% of itself, and typically moves a centre by 0.1 eV, or by 0.3 for an early metal's d and 0.7 for a metal's p."}, "notes": ["Our DFT code projects the states on free atoms' orbitals, made orthogonal by Löwdin's method, and our own script averages over energy, so counts and shares are approximate.", "A shell's centre is the mean energy of the middle 80% of its filled states, over all its element's atoms, and its marks are the means around their 10% and 90% points. Its count includes its share of the bonds, so a formally empty shell has one too.", "What a shell has below the lowest energy that is counted, as in the 2s bands of N, O and F, is left out, so its count can be short.", "Energies are from the valence-band top, and states are counted down to −12 eV, or −17 for In 5s and Ge 4s. A shell may have gaps between its marks, so its centre is a mean and needn't be a level. Weight in a distant band can pull a mark far out, and the centre too.", "The shares of the highest filled and the lowest empty state are means over any states that are degenerate with them. Those within 0.3 eV can differ, since a flatter band nearby can outweigh that state.", "The rest of the states lies in shells that aren't named, such as most elements' outer s, or in no orbital, as between the atoms.", "These states are calculated without spin–orbit coupling, which would split In 5p.", "The remaining notes are on the crystal's structure and ground state.", "The gap of a halide in r²SCAN is typically 25 to 35% too narrow, by our tests."], "values": {"filled_shells": {"In 5s": {"electrons_per_atom": 0.4, "centre_eV": -6.31, "lower_mark_eV": -7.7, "upper_mark_eV": -3.0}, "In 5p": {"electrons_per_atom": 0.5, "centre_eV": -4.54, "lower_mark_eV": -6.1, "upper_mark_eV": -2.5}, "Ge 4s": {"electrons_per_atom": 1.9, "centre_eV": -4.43, "lower_mark_eV": -7.7, "upper_mark_eV": -0.3}, "Ge 4p": {"electrons_per_atom": 0.7, "centre_eV": -4.37, "lower_mark_eV": -5.6, "upper_mark_eV": -3.4}, "F 2p": {"electrons_per_atom": 5.6, "centre_eV": -3.55, "lower_mark_eV": -5.7, "upper_mark_eV": -2.6}}, "shares_within_0.3_eV_of_the_valence_band_top_percent": {"F 2p": 53, "Ge 4s": 42, "In 5p": 1, "In 5s": 1, "the rest": 3}, "shares_within_0.3_eV_of_the_conduction_band_bottom_percent": {"Ge 4p": 72, "In 5s": 12, "F 2p": 8, "In 5p": 1, "the rest": 8}, "shares_of_the_highest_filled_state_percent": {"F 2p": 55, "Ge 4s": 41, "In 5s": 1, "the rest": 3}, "shares_of_the_lowest_empty_state_percent": {"Ge 4p": 69, "In 5s": 14, "F 2p": 7, "the rest": 9}}, "structure": {"cell": {"a": 4.098, "b": 6.768, "c": 8.292}, "sites": [["In", "2a", 0, 0, 0], ["Ge", "2c", 0.5, 0.5, 0], ["F", "2b", 0, 0.5, 0.5], ["F", "4g", 0, 0.307, 0], ["F", "4i", 0, 0, 0.2502]], "relaxed_in": "r²SCAN", "starting_structure": "a guess, made by putting other elements into a known structure and scaling its cell"}, "ground_state": {"method": "r²SCAN", "program": "our DFT code", "energy_above_hull_meV_per_atom": 145, "magnetic_order": "none"}, "run_times": {"this_property": ["Our DFT code, r²SCAN single point with density of states (7 atoms, 7×7×7 k-mesh, 16×16×16 k-mesh for the density of states): 15 s on 16 vCPUs (AMD EPYC)."]}}